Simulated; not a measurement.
{"subject": "Diffusion of N along the Σ3 (112)[1-10] symmetric tilt boundary of Mo (bcc)", "series": ["Solutes and the host's own atoms diffusing along the Σ3 (112)[1-10] symmetric tilt boundary of Mo (bcc), in which the moving element changes", "Diffusion of N along grain boundaries of Mo (bcc), in which the boundary changes", "Diffusion of N along the Σ3 (112)[1-10] symmetric tilt boundary of metals, in which the host changes"], "method": "Plane-wave PAW r²SCAN, at a cutoff of 510 eV, with no spin–orbit coupling, zero-point energy, tunnelling or entropy. The periodic cell has 120 sites and one defect, 8.9 Å from its images. Its size is fixed, as are the atoms at its second boundary, 12.9 Å away. The perfect crystal's cell has 128 sites, and meshes that are about as dense. A learned potential proposed the defect's forms and the hops between them, some of several atoms at once, within about 4.5 Å of the boundary. An optimiser of ours then relaxed on r²SCAN's forces the forms that might be lowest, and the forms and saddles of the lowest routes, aiming at 0.03 eV/Å, on 6 k-points and with a Gaussian smearing of 0.25 eV. Those runs had no spin. Hops in which atoms pass from site to site in a ring round the cell were left out. Each relaxed hop was traced from end to end, in steps that move no atom by more than about 1 Å, so a short one may have no points but its ends and its top. No frequencies were calculated. Each energy is a single point on 30 k-points, with a search for lower electronic states, extrapolated from a smearing of 0.15 eV. There the program solves a few k-points and interpolates to the rest, and the search's trials take a coarser mesh. The other methods are such single points on r²SCAN's deciding structures, on 30 k-points, scaled to their own volume of Mo: PBEsol (480 eV, lengths × 0.9932) and RPBE (480 eV, lengths × 1.008). Lengths, charges and moments are r²SCAN's. A route is a chain of hops that carries N on without end, at least partly along the named direction, and its migration barrier is its highest point over that defect's lowest form. Each activation energy counts from the lowest state in its own cell, so where the boundary binds the mover it can have a higher one than the crystal and still carry more. An activation energy adds the cost of forming that defect from the lowest state of N in the same cell, with the host's atoms taken from or given to the perfect crystal. N was made to travel only as an interstitial.", "known_errors": "In random cases without a gap, a second search, twice as hard and on another potential, changed the easiest direction's value by 0.03 eV on average (2% of the mean value), and by over 0.1 eV in 4 of 32, and the other direction's by 0.02 eV on average (1% of the mean value), and by over 0.1 eV in 3 of 32. In tests, mostly of metals' grain boundaries, a new search in a cell of about twice the area changed the easiest direction's value by 0.15 eV on average (8% of the mean value), and by over 0.1 eV in 7 of 12, and the other direction's by 0.13 eV on average (6% of the mean value), and by over 0.1 eV in 3 of 11. One ordered boundary or interface at 0 K isn't a real one, which is more disordered and has many routes.", "lab_check": "This sort missed its lab check, of activation energies in metals. Differences between guests in one metal were off by 0.41 eV, or 148% of their measured size. Differences between metals' self-diffusion were off by 0.50 eV, or 54% of their measured size. Most guests' measurements are of the triple product, which includes segregation, and were compared with the route's top over the guest in the perfect crystal. The median of three of our higher-energy boundaries stood for a polycrystal. Each was taken in its easiest direction, though a real polycrystal needs the harder ones too.", "clean_boundary": {"method": "r²SCAN", "crystal": "bcc", "sigma": 3, "disorientation_deg": 60.0, "energy_J_m2": 0.627, "excess_volume_A": 0.07, "work_of_separation_J_m2": 5.64, "roomiest_hole_radius_A": 1.95, "roomiest_hole_radius_in_the_bulk_A": 1.76, "repeat_in_coincidence_cells": 1, "found_by": "A search of 3,682 trials on interatomic potentials, ranked by the learned PET-MAD, varied the grains' slide, the boundary's number of atoms and its repeat, at the crystal's composition. r²SCAN relaxed the lowest candidates, and this is the lowest of those that ended soundly, or the simplest that ties with it."}, "in_the_perfect_crystal": [{"defect": "N on a site", "searched": {"PET-MAD": {"starts": 5, "forms": 1}, "r²SCAN": {"forms": 1}}, "forms": [{"form": "A", "N": {"neighbours_A": {"Mo": [2.03, 2.12, 2.12, 2.12, 2.12]}, "next_atom_beyond_those_A": 3.45, "Voronoi_volume_A3": 12.8, "from_the_nearest_Mo_site_A": 1.37, "Bader_charge_e": -1.41}, "over_the_lowest_form_eV": {"r²SCAN": 0.0}}], "lowest_form_over_the_lowest_state_of_N_here_eV": {"r²SCAN": 1.05, "PBEsol": 0.96, "RPBE": 0.87}}, {"defect": "N as an interstitial", "searched": {"PET-MAD": {"starts": 18, "forms": 1, "paths": 10}, "r²SCAN": {"forms": 1, "paths": 1}}, "forms": [{"form": "A", "N": {"neighbours_A": {"Mo": [1.93, 1.93, 2.19, 2.19, 2.19, 2.19]}, "next_atom_beyond_those_A": 3.54, "Voronoi_volume_A3": 9.2, "Bader_charge_e": -1.54}, "over_the_lowest_form_eV": {"r²SCAN": 0.0}}], "lowest_form_over_the_lowest_state_of_N_here_eV": {"r²SCAN": 0.0, "PBEsol": 0.0, "RPBE": 0.0}, "main_hops": [{"hop": 1, "between_forms": ["A", "A"], "atoms_that_move_A": [["N", 1.57]], "N_at_the_top": {"neighbours_A": {"Mo": [1.95, 1.95, 1.95, 1.95]}, "next_atom_beyond_those_A": 2.87, "Voronoi_volume_A3": 10.0, "Bader_charge_e": -1.44}, "top_over_its_two_ends_eV": {"r²SCAN": [0.79, 0.79]}, "top_over_the_lowest_form_eV": {"r²SCAN": 0.79}}], "lowest_route_in_any_direction": {"hops_in_a_repeat": 2, "repeat_A": 3.15, "highest_hop": 1, "migration_barrier_eV": {"r²SCAN": 0.79, "PBEsol": 0.79, "RPBE": 0.68}}}], "at_the_boundary": [{"defect": "N on a site", "searched": {"PET-MAD": {"starts": 20, "forms": 6}, "r²SCAN": {"forms": 2}}, "forms": [{"form": "A", "N": {"height_A": 0.13, "neighbours_A": {"Mo": [2.01, 2.04, 2.11, 2.11, 2.14]}, "next_atom_beyond_those_A": 3.39, "Voronoi_volume_A3": 12.7, "from_the_nearest_Mo_site_A": 1.69, "Bader_charge_e": -1.42}, "over_the_lowest_form_eV": {"r²SCAN": 0.0}}, {"form": "B", "N": {"height_A": 1.87, "neighbours_A": {"Mo": [2.04, 2.06, 2.1, 2.13, 2.14]}, "next_atom_beyond_those_A": 3.37, "Voronoi_volume_A3": 12.5, "from_the_nearest_Mo_site_A": 1.35, "Bader_charge_e": -1.43}, "over_the_lowest_form_eV": {"r²SCAN": 0.12}}], "lowest_form_over_the_lowest_state_of_N_here_eV": {"r²SCAN": 1.93, "PBEsol": 1.94, "RPBE": 1.72}}, {"defect": "N as an interstitial", "searched": {"PET-MAD": {"starts": 62, "forms": 8, "paths": 140}, "r²SCAN": {"forms": 4, "paths": 4, "further_tops_looked_at": 1}}, "forms": [{"form": "A", "N": {"height_A": 0.0, "neighbours_A": {"Mo": [2.02, 2.02, 2.07, 2.07, 2.19, 2.19]}, "next_atom_beyond_those_A": 3.34, "Voronoi_volume_A3": 9.2, "Bader_charge_e": -1.55}, "over_the_lowest_form_eV": {"r²SCAN": 0.0}}, {"form": "B", "N": {"height_A": 1.27, "neighbours_A": {"Mo": [1.96, 1.97, 2.12, 2.17, 2.18, 2.19]}, "next_atom_beyond_those_A": 3.48, "Voronoi_volume_A3": 9.2, "Bader_charge_e": -1.55}, "over_the_lowest_form_eV": {"r²SCAN": 0.61}}, {"form": "C", "N": {"height_A": 1.9, "neighbours_A": {"Mo": [1.94, 1.96, 2.12, 2.2, 2.2, 2.23]}, "next_atom_beyond_those_A": 3.45, "Voronoi_volume_A3": 9.4, "Bader_charge_e": -1.54}, "over_the_lowest_form_eV": {"r²SCAN": 0.87}}, {"form": "D", "N": {"height_A": 0.66, "neighbours_A": {"Mo": [1.93, 1.94, 2.12, 2.18, 2.28, 2.33]}, "next_atom_beyond_those_A": 3.17, "Voronoi_volume_A3": 9.6, "Bader_charge_e": -1.52}, "over_the_lowest_form_eV": {"r²SCAN": 1.03}}], "lowest_form_over_the_lowest_state_of_N_here_eV": {"r²SCAN": 0.0, "PBEsol": 0.0, "RPBE": 0.0}, "main_hops": [{"hop": 1, "between_forms": ["A", "D"], "atoms_that_move_A": [["N", 1.5]], "N_at_the_top": {"height_A": 0.32, "neighbours_A": {"Mo": [1.94, 1.96, 2.1, 2.21, 2.26]}, "next_atom_beyond_those_A": 2.66, "Voronoi_volume_A3": 10.0, "Bader_charge_e": -1.48}, "top_over_its_two_ends_eV": {"r²SCAN": [1.19, 0.17]}, "top_over_the_lowest_form_eV": {"r²SCAN": 1.19}}, {"hop": 2, "between_forms": ["B", "D"], "atoms_that_move_A": [["N", 1.43]], "N_at_the_top": {"height_A": 0.95, "neighbours_A": {"Mo": [1.94, 1.95, 1.97, 1.98]}, "next_atom_beyond_those_A": 2.88, "Voronoi_volume_A3": 10.2, "Bader_charge_e": -1.44}, "top_over_its_two_ends_eV": {"r²SCAN": [1.04, 0.63]}, "top_over_the_lowest_form_eV": {"r²SCAN": 1.66}}, {"hop": 3, "between_forms": ["C", "D"], "atoms_that_move_A": [["N", 1.68]], "N_at_the_top": {"height_A": 1.27, "neighbours_A": {"Mo": [1.93, 1.95, 1.95, 1.97]}, "next_atom_beyond_those_A": 2.86, "Voronoi_volume_A3": 10.3, "Bader_charge_e": -1.42}, "top_over_its_two_ends_eV": {"r²SCAN": [0.89, 0.74]}, "top_over_the_lowest_form_eV": {"r²SCAN": 1.77}}, {"hop": 4, "between_forms": ["B", "C"], "atoms_that_move_A": [["N", 1.63]], "N_at_the_top": {"height_A": 1.55, "neighbours_A": {"Mo": [1.95, 1.96, 1.98, 2.01]}, "next_atom_beyond_those_A": 2.73, "Voronoi_volume_A3": 10.1, "Bader_charge_e": -1.44}, "top_over_its_two_ends_eV": {"r²SCAN": [1.18, 0.92]}, "top_over_the_lowest_form_eV": {"r²SCAN": 1.79}}], "lowest_route_along_[1-10]": {"hops_in_a_repeat": 4, "repeat_A": {"[1-10]": 4.46, "[11-1]": 0.0}, "highest_hop": 2, "migration_barrier_eV": {"r²SCAN": 1.66, "PBEsol": 1.68, "RPBE": 1.49}}, "lowest_route_along_[11-1]": {"hops_in_a_repeat": 3, "repeat_A": {"[1-10]": 0.0, "[11-1]": 2.73}, "highest_hop": 4, "migration_barrier_eV": {"r²SCAN": 1.79, "PBEsol": 1.79, "RPBE": 1.61}}}], "result": {"in the perfect crystal": {"carried_in_r²SCAN_by": "N as an interstitial", "activation_energy_eV": {"r²SCAN": 0.79, "PBEsol": 0.79, "RPBE": 0.68}}, "along [1-10]": {"carried_in_r²SCAN_by": "N as an interstitial", "activation_energy_eV": {"r²SCAN": 1.66, "PBEsol": 1.68, "RPBE": 1.49}}, "along [11-1]": {"carried_in_r²SCAN_by": "N as an interstitial", "activation_energy_eV": {"r²SCAN": 1.79, "PBEsol": 1.79, "RPBE": 1.61}}, "segregation_energy_eV_negative_if_bound": {"r²SCAN": -1.46, "PBEsol": -1.44, "RPBE": -1.34}, "easiest_top_over_the_lowest_state_in_the_perfect_crystal_eV": {"r²SCAN": 0.2, "PBEsol": 0.23, "RPBE": 0.15}, "easiest_direction_less_the_perfect_crystal_eV": {"r²SCAN": 0.87, "PBEsol": 0.88, "RPBE": 0.8}, "agreement": "The methods agree on the sign. In r²SCAN, PBEsol and RPBE the activation energy is higher along the boundary. They span 0.08 eV, or 9% of the largest.", "with_the_segregation_energy_counted": {"about": "That difference plus the segregation energy is the change in the activation energy of the flux of N, while it's dilute and in equilibrium with the perfect crystal. A strongly bound one soon fills its sites, and then gains less.", "easiest_direction_less_the_perfect_crystal_eV": {"r²SCAN": -0.59, "PBEsol": -0.56, "RPBE": -0.54}, "agreement": "The methods agree on the sign. In r²SCAN, PBEsol and RPBE that flux has a lower activation energy along the boundary. They span 0.05 eV, or 8% of the largest."}, "log10_rates": {"about": "The common logarithm of (kT/h) exp(−E/kT), per second, with that activation energy as E. The prefactor is assumed, and entropies and correlation are left out, so it may be off by a few powers of ten.", "at_100_C": {"easiest direction": {"r²SCAN": -9.5, "PBEsol": -9.8, "RPBE": -7.2, "spread": 2.6}, "perfect crystal": {"r²SCAN": 2.2, "PBEsol": 2.2, "RPBE": 3.7, "spread": 1.5}}, "at_400_C": {"easiest direction": {"r²SCAN": 0.7, "PBEsol": 0.6, "RPBE": 2.0, "spread": 1.4}, "perfect crystal": {"r²SCAN": 7.2, "PBEsol": 7.2, "RPBE": 8.1, "spread": 0.9}}}}, "structures": {"of": "N as an interstitial, at the boundary, relaxed in r²SCAN", "cell_A": [[8.9117, 0.0, 0.0], [4.4559, 8.186, 0.0], [0.0, 0.0, 25.8702]], "boundary_at_z_A": 12.94, "symbols": "Mo Mo Mo Mo Mo Mo Mo Mo Mo Mo Mo Mo Mo Mo Mo Mo Mo Mo Mo Mo Mo Mo Mo Mo Mo Mo Mo Mo Mo Mo Mo Mo Mo Mo Mo Mo Mo Mo Mo Mo Mo Mo Mo Mo Mo Mo Mo Mo Mo Mo Mo Mo Mo Mo Mo Mo Mo Mo Mo Mo Mo Mo Mo Mo Mo Mo Mo Mo Mo Mo Mo Mo Mo Mo Mo Mo Mo Mo Mo Mo Mo Mo Mo Mo Mo Mo Mo Mo Mo Mo Mo Mo Mo Mo Mo Mo Mo Mo Mo Mo Mo Mo Mo Mo Mo Mo Mo Mo Mo Mo Mo Mo Mo Mo Mo Mo Mo Mo Mo Mo N", "lowest_form_A": [[2.23, 0.47, 0.0], [0.0, 2.27, 1.36], [0.0, 2.27, 24.51], [6.68, 0.47, 0.0], [4.46, 2.27, 1.36], [4.46, 2.27, 24.51], [6.68, 3.2, 0.0], [4.46, 5.0, 1.36], [4.46, 5.0, 24.51], [6.68, 5.92, 0.0], [4.46, 7.73, 1.36], [4.46, 7.73, 24.51], [11.14, 3.2, 0.0], [8.91, 5.0, 1.36], [8.91, 5.0, 24.51], [11.14, 5.92, 0.0], [8.91, 7.73, 1.36], [8.91, 7.73, 24.51], [2.23, 1.37, 2.61], [-0.0, 0.45, 3.89], [2.22, 2.27, 5.17], [-0.0, 1.36, 6.46], [2.22, 0.46, 7.74], [-0.0, 2.28, 9.03], [2.22, 1.36, 10.3], [-0.01, 0.43, 11.6], [2.22, 2.23, 12.94], [-0.01, 0.42, 14.28], [2.21, 1.36, 15.57], [-0.0, 2.27, 16.85], [2.22, 0.45, 18.13], [-0.0, 1.36, 19.42], [2.22, 2.27, 20.7], [-0.0, 0.44, 21.98], [2.23, 1.37, 23.27], [6.68, 1.37, 2.61], [4.45, 0.45, 3.89], [6.68, 2.27, 5.17], [4.45, 1.36, 6.45], [6.68, 0.46, 7.74], [4.45, 2.3, 8.99], [6.68, 1.36, 10.3], [4.45, 0.58, 11.46], [6.67, 2.23, 12.94], [4.45, 0.58, 14.41], [6.68, 1.36, 15.57], [4.45, 2.29, 16.88], [6.68, 0.45, 18.13], [4.45, 1.36, 19.42], [6.68, 2.27, 20.71], [4.45, 0.44, 21.98], [6.68, 1.37, 23.27], [6.68, 4.1, 2.61], [4.45, 3.17, 3.89], [6.68, 5.0, 5.17], [4.45, 4.1, 6.45], [6.68, 3.18, 7.74], [4.45, 5.01, 9.02], [6.68, 4.08, 10.32], [4.45, 3.22, 11.56], [6.65, 4.92, 12.94], [4.45, 3.21, 14.31], [6.68, 4.07, 15.56], [4.45, 5.01, 16.85], [6.68, 3.18, 18.13], [4.45, 4.09, 19.42], [6.68, 5.0, 20.7], [4.45, 3.17, 21.98], [6.68, 4.1, 23.27], [6.68, 6.83, 2.61], [4.45, 5.9, 3.89], [6.68, 7.72, 5.17], [4.45, 6.82, 6.46], [6.68, 5.91, 7.74], [4.45, 7.73, 9.03], [6.67, 6.81, 10.3], [4.45, 5.92, 11.58], [6.73, 7.64, 12.94], [4.45, 5.92, 14.29], [6.67, 6.81, 15.57], [4.45, 7.73, 16.84], [6.68, 5.91, 18.13], [4.45, 6.82, 19.41], [6.68, 7.72, 20.7], [4.45, 5.9, 21.98], [6.68, 6.83, 23.26], [11.14, 4.1, 2.61], [8.91, 3.18, 3.89], [11.14, 5.0, 5.17], [8.91, 4.09, 6.45], [11.14, 3.18, 7.74], [8.91, 4.99, 9.01], [11.13, 4.08, 10.32], [8.9, 3.16, 11.58], [11.15, 4.92, 12.94], [8.9, 3.15, 14.3], [11.13, 4.07, 15.56], [8.91, 4.99, 16.86], [11.13, 3.18, 18.13], [8.91, 4.09, 19.42], [11.14, 5.0, 20.7], [8.91, 3.17, 21.98], [11.14, 4.1, 23.26], [11.14, 6.83, 2.61], [8.91, 5.91, 3.89], [11.14, 7.73, 5.17], [8.91, 6.82, 6.45], [11.14, 5.91, 7.74], [8.91, 7.72, 9.02], [11.14, 6.81, 10.3], [8.9, 5.86, 11.53], [11.08, 7.64, 12.94], [8.9, 5.85, 14.34], [11.14, 6.8, 15.57], [8.91, 7.72, 16.85], [11.14, 5.9, 18.13], [8.91, 6.82, 19.42], [11.14, 7.72, 20.7], [8.91, 5.9, 21.98], [11.14, 6.83, 23.26], [8.9, 7.38, 12.94]], "top_of_the_easiest_route_A": [[2.23, 0.47, 0.0], [0.0, 2.27, 1.36], [0.0, 2.27, 24.51], [6.68, 0.47, 0.0], [4.46, 2.27, 1.36], [4.46, 2.27, 24.51], [6.68, 3.2, 0.0], [4.46, 5.0, 1.36], [4.46, 5.0, 24.51], [6.68, 5.92, 0.0], [4.46, 7.73, 1.36], [4.46, 7.73, 24.51], [11.14, 3.2, 0.0], [8.91, 5.0, 1.36], [8.91, 5.0, 24.51], [11.14, 5.92, 0.0], [8.91, 7.73, 1.36], [8.91, 7.73, 24.51], [2.23, 1.37, 2.6], [0.0, 0.45, 3.89], [2.23, 2.27, 5.16], [0.0, 1.36, 6.45], [2.24, 0.45, 7.73], [0.01, 2.28, 9.02], [2.23, 1.34, 10.28], [-0.01, 0.45, 11.56], [2.27, 2.09, 12.78], [-0.01, 0.43, 14.28], [2.22, 1.33, 15.57], [-0.02, 2.27, 16.87], [2.21, 0.45, 18.12], [-0.02, 1.35, 19.43], [2.22, 2.26, 20.71], [-0.01, 0.44, 21.98], [2.22, 1.37, 23.27], [6.68, 1.37, 2.6], [4.46, 0.44, 3.89], [6.69, 2.27, 5.16], [4.46, 1.36, 6.45], [6.69, 0.46, 7.73], [4.47, 2.27, 9.01], [6.69, 1.36, 10.3], [4.48, 0.44, 11.54], [6.64, 2.27, 12.92], [4.43, 0.44, 14.28], [6.63, 1.33, 15.57], [4.42, 2.28, 16.84], [6.66, 0.45, 18.13], [4.44, 1.36, 19.42], [6.67, 2.27, 20.71], [4.45, 0.44, 21.98], [6.68, 1.37, 23.27], [6.69, 4.1, 2.6], [4.46, 3.17, 3.89], [6.69, 5.0, 5.16], [4.46, 4.09, 6.45], [6.69, 3.18, 7.74], [4.47, 5.0, 9.01], [6.7, 4.08, 10.31], [4.45, 3.17, 11.55], [6.7, 4.95, 12.94], [4.47, 3.18, 14.3], [6.63, 4.08, 15.58], [4.46, 5.02, 16.88], [6.67, 3.18, 18.14], [4.44, 4.09, 19.42], [6.67, 5.0, 20.71], [4.45, 3.17, 21.98], [6.68, 4.1, 23.27], [6.69, 6.83, 2.6], [4.46, 5.9, 3.89], [6.69, 7.72, 5.16], [4.46, 6.82, 6.45], [6.69, 5.91, 7.74], [4.46, 7.73, 9.02], [6.7, 6.8, 10.3], [4.49, 5.92, 11.56], [6.68, 7.63, 12.92], [4.45, 5.91, 14.31], [6.68, 6.81, 15.55], [4.43, 7.73, 16.85], [6.67, 5.92, 18.13], [4.44, 6.82, 19.42], [6.67, 7.73, 20.71], [4.45, 5.9, 21.98], [6.68, 6.83, 23.26], [11.14, 4.1, 2.6], [8.91, 3.17, 3.89], [11.14, 5.0, 5.16], [8.92, 4.09, 6.45], [11.15, 3.18, 7.74], [8.93, 5.01, 9.01], [11.15, 4.08, 10.29], [8.9, 3.19, 11.54], [11.23, 5.1, 12.82], [8.76, 3.05, 14.37], [11.14, 4.17, 15.69], [8.88, 5.0, 16.85], [11.13, 3.17, 18.17], [8.9, 4.09, 19.42], [11.13, 5.0, 20.71], [8.9, 3.17, 21.98], [11.14, 4.1, 23.27], [11.14, 6.83, 2.6], [8.91, 5.9, 3.89], [11.14, 7.72, 5.16], [8.92, 6.82, 6.45], [11.15, 5.91, 7.74], [8.92, 7.73, 9.01], [11.15, 6.82, 10.27], [8.94, 5.93, 11.56], [11.14, 7.76, 12.92], [8.88, 5.93, 14.3], [11.12, 6.83, 15.55], [8.89, 7.73, 16.85], [11.12, 5.93, 18.15], [8.9, 6.82, 19.42], [11.13, 7.73, 20.71], [8.9, 5.9, 21.98], [11.14, 6.83, 23.27], [10.56, 3.61, 13.88]]}, "run_times": ["search for forms and paths on the learned potential PET-MAD, 11 runs (120 to 129 atoms): 1 to 582 s each on 8 vCPUs (AMD EPYC, AMD EPYC 9755, Intel Xeon).", "search for forms and paths on the learned potential PET-MAD, 2 runs (120 to 121 atoms): 22 to 692 s each on 16 vCPUs (AMD EPYC 9755, Intel Xeon).", "r²SCAN relaxations of forms, paths and saddles in the DFT code, 8 runs (120 to 129 atoms): 532 to 4,441 s each on 8 vCPUs (AMD EPYC, Intel Xeon).", "force constants on the learned potential PET-MAD, from which DFT's optimiser starts (120 atoms): 47 s on 8 vCPUs (AMD EPYC 9755).", "r²SCAN relaxations of forms, paths and saddles in the DFT code (120 atoms): 16 s on one H100.", "r²SCAN single point, with a search for lower electronic states, in the DFT code, 14 runs (120 to 129 atoms): 36 to 59 s each on one H100.", "PBEsol stresses of the perfect crystal, for its lattice, in the DFT code (1 atoms): 5 s on 16 vCPUs (AMD EPYC).", "PBEsol single point, with a search for lower electronic states, in the DFT code, 10 runs (120 to 129 atoms): 23 to 46 s each on one H100.", "RPBE stresses of the perfect crystal, for its lattice, in the DFT code (1 atoms): 4 s on 16 vCPUs (AMD EPYC).", "RPBE single point, with a search for lower electronic states, in the DFT code, 10 runs (120 to 129 atoms): 18 to 29 s each on one H100.", "r²SCAN relaxations of forms, paths and saddles in the DFT code, in which at least one calculation stopped for want of memory, 5 runs: 519 to 1,541 s each on 8 vCPUs (AMD EPYC, Intel Xeon).", "r²SCAN relaxations of forms, paths and saddles in the DFT code, 5 runs (121 atoms): 274 to 827 s each on 16 vCPUs (AMD EPYC, Intel Xeon).", "r²SCAN single point, with a search for lower electronic states, in the DFT code (128 atoms): 387 s on 16 vCPUs (AMD EPYC).", "PBEsol single point, with a search for lower electronic states, in the DFT code (128 atoms): 217 s on 16 vCPUs (AMD EPYC).", "RPBE single point, with a search for lower electronic states, in the DFT code (128 atoms): 160 s on 16 vCPUs (AMD EPYC)."]}